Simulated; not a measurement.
{"property": "local vibrational modes of a defect", "host": "hexagonal La₂O₃", "formula": "La2O3", "defect": "Si on a site of La paired with a vacancy of O", "symbol": "Si_La–v_O", "charge": "+2", "space_group_of_the_host": "P-3m1", "series": ["Local modes of Si on a site of La paired with another defect, in hexagonal La₂O₃", "Local modes of Si_La–v_O in hexagonal La₂O₃, by charge", "Local modes of Si_La–v_O(+2) across hosts"], "method": "Every value is calculated by DFT, and not measured, in the plane-wave PAW program VASP 6.6.1, and is in the meta-GGA r²SCAN unless it's under another method's name. The cell has 70 sites, on the lattice of r²SCAN in our DFT code, with one mean-value k-point, a cutoff of 500 eV and the PAW files La_GW, O_GW_new and Si. Its charge has a uniform background, and its forces no correction for that. Each run began with a rough one in PBEsol, from neutral atoms, whose mismatch in charge can set off a BRMIX warning there. The form and spin that it starts from were the lowest at this charge in HSE06, in a search of many sites, shapes and spins in our DFT code, on an earlier build, in which this charge is stable for some Fermi levels. That leaves out states whose carrier spreads into the host's bands. Such a search misses a lower form in about 4% of cases. r²SCAN relaxed that start, and moved the light atom (Si#1) by ±0.02 Å along three axes. The other force constants began as the perfect supercell's in r²SCAN, with guessed springs for new bonds. Those that a local mode needs were then calculated, by further moves along it, until at least 95% of it lay along calculated moves. That analysis is by our own code. To compare methods, the screened hybrid HSE06 and the GGAs PBEsol and RPBE were each set to relax the defect in that cell, and to move it there along the highest of those modes, up to three (only the highest of a degenerate set), allowing for a small change in their shape. All keep that one lattice. Each method's own would change its values. There is no dispersion term, spin–orbit coupling, temperature or zero-point expansion of the lattice.", "lab_check": "For modes of heavier atoms, r²SCAN passed a check against 45 measured lines in semiconductors, with none in an oxide. It found no mode for one. Its harmonic values of the rest were 2.0% off on average and 9% at worst, and its changes between defects in one host were 8% off, with the right sign in 269 of the 270 that were over 3%. HSE06 was about 2% off, and PBEsol and RPBE 3 to 4% too low. Over both H and heavier atoms, 45 isotope shifts were 4.6% off. Most of the measured lines were read in abstracts, reviews and tables, and no mode in a gap of the host's bands was among them.", "known_error": "In 95 defects in oxides, nitrides and other crystals with wide gaps, a cell of about twice this size changed local modes by 0.5% on average and 2.6% at most, but for one that relaxed otherwise. A 2×2×2 k-mesh changed those of about 120 defects by 0.2% on average and 3% at most. Harder PAW files at 950 eV changed 115 defects' modes by 0.5% on average and 7% at most. Moving every atom changed three defects' by at most 0.2%. A mode near a band's edge can count as local in one cell and not in another, and one can be missed if it's weakly localised, above all in a gap, or if it lies mostly on a displaced neighbour. Under 1,000 cm⁻¹ HSE06's values, which come from its forces, are now and then rough. ", "definitions": "A local mode here lies outside the perfect crystal's phonon bands (over 1% above their top, or in a gap and 2.5% clear of them), and has at least 30% of its kinetic energy on the light atoms and their neighbours. The defect's other atoms may have modes of their own, which are given apart, and only where they were calculated and lie over 2% above the bands. The point group is that of the atoms within about 3 Å of the defect, to 0.05 Å. Modes that it makes degenerate are given as one, at their mean, since the cell's shape and its k-points can split them, and can lower the point group too. Wavenumbers are harmonic unless they're called anharmonic, and are for each element's commonest isotope. Whether a mode shows in infrared absorption or Raman scattering isn't calculated. A light atom's force constants and own wavenumbers are with every other atom held, along its three principal axes, and aren't lines of a spectrum. Its quartiles are those of the wavenumbers among which its kinetic energy along that axis is shared once all atoms move. Inside the host's bands these are rough, since they rest mostly on the perfect crystal's force constants, and are no sharp lines. A small v is a vacancy.", "structure_in_r²SCAN": {"shape": "One Si lies 0.80 Å from a 7-fold site of La, with 4 O at 1.65 to 1.68 Å. A 6-fold site of O is empty, 3.20 Å from the Si.", "point_group": "C1, but within 0.15 Å of Cs", "atoms_Å": {"Si#1": "0.000 0.000 0.000", "O#2": "1.396 0.776 0.417", "O#3": "-1.383 0.823 0.379", "O#4": "-0.027 -1.633 0.268", "O#5": "0.002 0.051 -1.676"}, "largest_force_left_eV/Å": 0.007}, "electrons_in_r²SCAN": {"net_spin_μB": 1, "least_gap_within_one_spin_at_the_k_point_eV": 1.37, "energies_of_other_net_spins_above_it_unrelaxed_eV": {"3 μB": 4.28}}, "top_of_the_host's_phonon_bands_in_r²SCAN": "552 cm⁻¹, from the force constants of a perfect cell of 120 sites. Those lack the long-range field of the longest longitudinal optical waves, which may lie higher, or in a gap. Without that field a gap among the optical bands can also close, and a mode in it then isn't listed.", "local_modes": [{"r²SCAN_wavenumber_cm⁻¹": 856, "degeneracy": 1, "lies": "55% above the host's phonon bands", "shares_of_its_kinetic_energy": {"Si#1": 0.47, "O#2": 0.29, "O#4": 0.21}, "moves_for_a_longest_of_1": {"Si#1": "-0.52 -0.80 -0.11", "O#2": "0.83 0.49 0.27", "O#3": "0.02 0.06 0.01", "O#4": "0.05 0.84 -0.17", "O#5": "0.02 0.02 0.07"}, "changes_of_bonds_with_those_moves": {"Si#1–O#2": 1.85, "Si#1–O#4": -1.63, "Si#1–O#5": -0.16}, "direction_of_Si#1's_move": "83° from the c axis", "isotopes_in_r²SCAN": [{"change": "³⁰Si in place of ²⁸Si at Si#1", "wavenumber_cm⁻¹": 842, "shift_cm⁻¹": -13.5}], "by_method_cm⁻¹": {"r²SCAN": 856, "HSE06": 870, "PBEsol": 832, "RPBE": 826}, "methods'_range_as_%_of_their_mean": 5.1}, {"r²SCAN_wavenumber_cm⁻¹": 851, "degeneracy": 1, "lies": "54% above the host's phonon bands", "motion": "It mainly stretches O#3–Si#1.", "shares_of_its_kinetic_energy": {"Si#1": 0.47, "O#3": 0.35, "O#4": 0.09, "O#2": 0.07}, "moves_for_a_longest_of_1": {"Si#1": "0.74 -0.47 -0.02", "O#2": "-0.40 -0.17 -0.12", "O#3": "-0.83 0.49 0.25", "O#4": "-0.04 0.50 -0.11"}, "changes_of_bonds_with_those_moves": {"Si#1–O#2": -0.84, "Si#1–O#3": 1.86, "Si#1–O#4": -0.96}, "direction_of_Si#1's_move": "89° from the c axis", "isotopes_in_r²SCAN": [{"change": "³⁰Si in place of ²⁸Si at Si#1", "wavenumber_cm⁻¹": 838, "shift_cm⁻¹": -13.4}, {"change": "¹⁸O in place of ¹⁶O at O#3", "wavenumber_cm⁻¹": 838, "shift_cm⁻¹": -13.5}], "by_method_cm⁻¹": {"r²SCAN": 851, "HSE06": 863, "PBEsol": 826, "RPBE": 821}, "methods'_range_as_%_of_their_mean": 5.0}, {"r²SCAN_wavenumber_cm⁻¹": 796, "degeneracy": 1, "lies": "44% above the host's phonon bands", "motion": "It's mostly a motion of other atoms, with under a tenth of its kinetic energy on Si#1.", "shares_of_its_kinetic_energy": {"O#5": 0.52, "O#2": 0.14, "O#4": 0.13, "O#3": 0.13, "Si#1": 0.08}, "moves_for_a_longest_of_1": {"Si#1": "-0.01 -0.02 0.30", "O#2": "0.42 0.25 0.14", "O#3": "-0.40 0.25 0.13", "O#4": "-0.01 -0.48 0.11", "O#5": "0.01 0.05 -1.00"}, "changes_of_bonds_with_those_moves": {"Si#1–O#2": 0.45, "Si#1–O#3": 0.42, "Si#1–O#4": 0.43, "Si#1–O#5": 1.3}, "isotopes_in_r²SCAN": [{"change": "³⁰Si in place of ²⁸Si at Si#1", "wavenumber_cm⁻¹": 795, "shift_cm⁻¹": -1.5}, {"change": "¹⁸O in place of ¹⁶O at O#5", "wavenumber_cm⁻¹": 782, "shift_cm⁻¹": -14.3}], "by_method_cm⁻¹": {"r²SCAN": 796, "HSE06": 807, "PBEsol": 770, "RPBE": 768}, "methods'_range_as_%_of_their_mean": 5.0}, {"r²SCAN_wavenumber_cm⁻¹": 773, "degeneracy": 1, "lies": "40% above the host's phonon bands", "shares_of_its_kinetic_energy": {"Si#1": 0.34, "O#4": 0.21, "O#3": 0.16, "O#5": 0.14, "O#2": 0.14}, "moves_for_a_longest_of_1": {"Si#1": "-0.04 -0.13 0.96", "O#2": "-0.66 -0.36 -0.29", "O#3": "0.72 -0.41 -0.30", "O#4": "0.02 0.96 -0.28", "O#5": "0.01 0.04 -0.81"}, "changes_of_bonds_with_those_moves": {"Si#1–O#2": -0.95, "Si#1–O#3": -1.07, "Si#1–O#4": -1.27, "Si#1–O#5": 1.77}, "direction_of_Si#1's_move": "8° from the c axis", "isotopes_in_r²SCAN": [{"change": "³⁰Si in place of ²⁸Si at Si#1", "wavenumber_cm⁻¹": 764, "shift_cm⁻¹": -9.2}]}], "light_atoms_in_r²SCAN": [{"atom": "Si#1", "neighbours_Å": {"O#2": 1.651, "O#3": 1.654, "O#4": 1.655, "O#5": 1.677}, "principal_axes": [{"axis": "-0.44 -0.89 -0.14", "force_constant_eV/Å²": 42.4, "own_wavenumber_cm⁻¹": 642, "quartiles_cm⁻¹": [260, 540, 860]}, {"axis": "-0.90 0.44 0.02", "force_constant_eV/Å²": 41.8, "own_wavenumber_cm⁻¹": 637, "quartiles_cm⁻¹": [260, 540, 850]}, {"axis": "-0.04 -0.14 0.99", "force_constant_eV/Å²": 33.8, "own_wavenumber_cm⁻¹": 573, "quartiles_cm⁻¹": [310, 490, 770]}]}], "bonds_by_method_Å": {"mean from Si#1 to O#2, O#3, O#4 and O#5": {"r²SCAN": 1.659, "HSE06": 1.655, "PBEsol": 1.67, "RPBE": 1.674}}, "host_crystal": {"primitive_cell_Å": ["3.9352 0.0000 0.0000", "-1.9676 3.4080 0.0000", "0.0000 0.0000 6.1270"], "supercell_matrices": {"70 sites": [[2, -1, 0], [-1, -3, -1], [1, 3, -1]]}}, "run_times": ["r²SCAN relaxation, force constants and local modes, in VASP, in the small cell (69 atoms): 19,327 s on 16 vCPUs (Intel Xeon).", "HSE06 relaxation and displacements, in VASP, in the small cell (69 atoms): 18,324 s on 32 vCPUs (Intel Xeon).", "PBEsol relaxation and displacements, in VASP, in the small cell (69 atoms): 3,872 s on 16 vCPUs (AMD EPYC).", "RPBE relaxation and displacements, in VASP, in the small cell (69 atoms): 4,437 s on 16 vCPUs (Intel Xeon).", "r²SCAN single point at another spin, in VASP, in the small cell (69 atoms): 625 s on 16 vCPUs (AMD EPYC)."]}